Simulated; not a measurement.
{"series": "Wet etching by H₃O⁺ (hydrolysis), with 3 further water molecules: Sn(OH)–OSn(OH)₂CH₃, with OH or CH₃ on the centre", "what_changes": "the number of CH₃ groups on the centre", "about": "These values are gathered from the members' own records, and the series may have further members that aren't given here. A pair of members is compared in the methods that have both. The methods disagree on it if two put it in opposite orders, each by more than any stated margin, and it's otherwise too close to tell if one is within that margin. Signs are counted likewise. A percentage is null where the mean size is within the margin. Agreement between methods doesn't show that they're right.", "quantities": [{"quantity": "the free-energy barrier at 25 °C, in kJ/mol, as the largest rise from the separate reactants, their complex or an intermediate", "methods_and_checks": ["Each cluster is a free molecule, whose name gives the bond that breaks after a dash, or as atoms 1 and 2 of its SMILES, and one step's rate isn't a film's etch rate. The functionals' values are def2-TZVPD single points by PySCF 2.15.1, in SMD water unless another continuum is named, on B3LYP-D4's structures, which a learned potential proposed, and with B3LYP-D4's vibrations. Any CCSD(T) is Psi4 1.11's DLPNO, with MP2's correction to the basis limit and ωB97M-V's solvation. The separate reactants are the cluster alone, and the etchant with its waters, each at 1 mol/L but for water, which is pure. Every method's barrier is along the path whose top is the lowest found by ωB97M-V, though it may start from a minimum beside that path, and every method's highest free energy is on that same path, which needn't be the lowest by the other methods. These calculations missed their check against measurements. ωB97M-V's barriers are 13 kJ/mol (17%) off on average for molecules in water, and order 49 of 53 clearly different pairs rightly, but its differences are about as far off as the measured ones are large. Against films' etch rates it's 27 kJ/mol (30%) off for Si, Ge and their compounds, and 44 (54%) too low for metals' oxides. It orders only 24 of 35 clear pairs of films rightly, and wrongly makes nitride faster than silica in dilute HF, and Ge slower than Si in H₂O₂.", "A metal starts with at most four neighbours here, fewer than it has in many solids, and so may react far more easily than its film. Its levels include its uptake of water, which is taken to be fast, so they aren't like for like with a nonmetal's. It can take up only the case's own few waters, which it shares with any second metal, so it may still have too few.", "Water's own path also runs in such a bath, so a barrier above water's doesn't mean that this etchant slows the step."], "members": [{"member": "Sn(OH)₃–OSn(OH)₂CH₃", "note": "Hydrolysis.", "ωB97M-V": 35.0, "PBE0-D3(BJ)": 21.8, "r²SCAN-D4": 31.6, "LC-ωPBE-D3(BJ)": 30.3, "ωB97M-V in C-PCM": 39.5}, {"member": "Sn(CH₃)₂(OH)–OSn(OH)₂CH₃", "note": "Hydrolysis. Its record lists a doubt.", "ωB97M-V": 31.6, "PBE0-D3(BJ)": 35.1, "r²SCAN-D4": 34.8, "LC-ωPBE-D3(BJ)": 33.0, "ωB97M-V in C-PCM": 40.7}], "agreement": {"margin": 4.0, "all methods": {"on_each_member's_sign": {"agree": 2, "disagree": 0}, "on_each_pair's_order": {"agree": 0, "disagree": 0, "too_close_to_tell": 1}}, "PBE0-D3(BJ) against ωB97M-V": {"on_each_member's_sign": {"agree": 2, "disagree": 0}, "on_each_pair's_order": {"agree": 0, "disagree": 0, "too_close_to_tell": 1}, "mean_difference": -4.85, "mean_absolute_difference_as_percent_of_the_mean_size": 25.1, "mean_absolute_difference_in_changes_between_members_as_percent_of_their_mean_size": null}, "r²SCAN-D4 against ωB97M-V": {"on_each_member's_sign": {"agree": 2, "disagree": 0}, "on_each_pair's_order": {"agree": 0, "disagree": 0, "too_close_to_tell": 1}, "mean_difference": -0.1, "mean_absolute_difference_as_percent_of_the_mean_size": 9.9, "mean_absolute_difference_in_changes_between_members_as_percent_of_their_mean_size": null}, "LC-ωPBE-D3(BJ) against ωB97M-V": {"on_each_member's_sign": {"agree": 2, "disagree": 0}, "on_each_pair's_order": {"agree": 0, "disagree": 0, "too_close_to_tell": 1}, "mean_difference": -1.65, "mean_absolute_difference_as_percent_of_the_mean_size": 9.2, "mean_absolute_difference_in_changes_between_members_as_percent_of_their_mean_size": null}, "ωB97M-V in C-PCM against ωB97M-V": {"on_each_member's_sign": {"agree": 2, "disagree": 0}, "on_each_pair's_order": {"agree": 0, "disagree": 0, "too_close_to_tell": 1}, "mean_difference": 6.8, "mean_absolute_difference_as_percent_of_the_mean_size": 20.4, "mean_absolute_difference_in_changes_between_members_as_percent_of_their_mean_size": null}}}, {"quantity": "the path's highest free energy above the separate reactants at 25 °C, in kJ/mol", "methods_and_checks": ["Each cluster is a free molecule, whose name gives the bond that breaks after a dash, or as atoms 1 and 2 of its SMILES, and one step's rate isn't a film's etch rate. The functionals' values are def2-TZVPD single points by PySCF 2.15.1, in SMD water unless another continuum is named, on B3LYP-D4's structures, which a learned potential proposed, and with B3LYP-D4's vibrations. Any CCSD(T) is Psi4 1.11's DLPNO, with MP2's correction to the basis limit and ωB97M-V's solvation. The separate reactants are the cluster alone, and the etchant with its waters, each at 1 mol/L but for water, which is pure. Every method's barrier is along the path whose top is the lowest found by ωB97M-V, though it may start from a minimum beside that path, and every method's highest free energy is on that same path, which needn't be the lowest by the other methods. These calculations missed their check against measurements. ωB97M-V's barriers are 13 kJ/mol (17%) off on average for molecules in water, and order 49 of 53 clearly different pairs rightly, but its differences are about as far off as the measured ones are large. Against films' etch rates it's 27 kJ/mol (30%) off for Si, Ge and their compounds, and 44 (54%) too low for metals' oxides. It orders only 24 of 35 clear pairs of films rightly, and wrongly makes nitride faster than silica in dilute HF, and Ge slower than Si in H₂O₂.", "A metal starts with at most four neighbours here, fewer than it has in many solids, and so may react far more easily than its film. Its levels include its uptake of water, which is taken to be fast, so they aren't like for like with a nonmetal's. It can take up only the case's own few waters, which it shares with any second metal, so it may still have too few.", "Water's own path also runs in such a bath, so a barrier above water's doesn't mean that this etchant slows the step."], "members": [{"member": "Sn(OH)₃–OSn(OH)₂CH₃", "ωB97M-V": -30.9, "PBE0-D3(BJ)": -22.7, "r²SCAN-D4": -39.0, "LC-ωPBE-D3(BJ)": -26.9, "ωB97M-V in C-PCM": -30.7}, {"member": "Sn(CH₃)₂(OH)–OSn(OH)₂CH₃", "ωB97M-V": 0.3, "PBE0-D3(BJ)": 3.9, "r²SCAN-D4": 1.4, "LC-ωPBE-D3(BJ)": 5.3, "ωB97M-V in C-PCM": -1.5}], "agreement": {"margin": 4.0, "all methods": {"on_each_member's_sign": {"agree": 1, "disagree": 0, "too_close_to_tell": 1}, "on_each_pair's_order": {"agree": 1, "disagree": 0}}, "PBE0-D3(BJ) against ωB97M-V": {"on_each_member's_sign": {"agree": 1, "disagree": 0, "too_close_to_tell": 1}, "on_each_pair's_order": {"agree": 1, "disagree": 0}, "mean_difference": 5.9, "mean_absolute_difference_as_percent_of_the_mean_size": 37.8, "mean_absolute_difference_in_changes_between_members_as_percent_of_their_mean_size": 14.7}, "r²SCAN-D4 against ωB97M-V": {"on_each_member's_sign": {"agree": 1, "disagree": 0, "too_close_to_tell": 1}, "on_each_pair's_order": {"agree": 1, "disagree": 0}, "mean_difference": -3.5, "mean_absolute_difference_as_percent_of_the_mean_size": 29.5, "mean_absolute_difference_in_changes_between_members_as_percent_of_their_mean_size": 29.5}, "LC-ωPBE-D3(BJ) against ωB97M-V": {"on_each_member's_sign": {"agree": 1, "disagree": 0, "too_close_to_tell": 1}, "on_each_pair's_order": {"agree": 1, "disagree": 0}, "mean_difference": 4.5, "mean_absolute_difference_as_percent_of_the_mean_size": 28.8, "mean_absolute_difference_in_changes_between_members_as_percent_of_their_mean_size": 3.2}, "ωB97M-V in C-PCM against ωB97M-V": {"on_each_member's_sign": {"agree": 1, "disagree": 0, "too_close_to_tell": 1}, "on_each_pair's_order": {"agree": 1, "disagree": 0}, "mean_difference": -0.8, "mean_absolute_difference_as_percent_of_the_mean_size": 6.4, "mean_absolute_difference_in_changes_between_members_as_percent_of_their_mean_size": 6.4}}}]}